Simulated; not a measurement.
{"formula": "Cs6OTe2", "space_group": "Fm-3m", "property": "band gap", "method": {"name": "HSE06, without phonons or spin–orbit coupling, but for the values that name the coupling", "program": "dft", "known_error": "In our tests on 150 semiconductors to which it gave 1 to 4 eV, HSE06 missed the measured gap by 0.3 eV on average, and was up to about 1 eV too narrow in ionic ones."}, "notes": ["The change that spin–orbit coupling makes to the gap is from HSE06 made self-consistent with it.", "In our tests on 16 gaps under 4 eV, HSE06 with the coupling was 0.2 eV narrower than measured on average, and it can be 1 eV narrower in an ionic crystal."], "structure": {"cell": {"a": 11.398}, "sites": [["Cs", "24e", 0.2432, 0, 0], ["O", "4a", 0, 0, 0], ["Te", "8c", 0.25, 0.25, 0.25]], "relaxed_in": "r²SCAN+rVV10", "starting_structure": "a guess, made by putting other elements into another crystal's structure, and relaxing or resizing it with learned potentials"}, "values": {"band_gap_eV": 2.57, "gap_type": "direct", "valence_top_at": "Γ", "conduction_bottom_at": "Γ", "least_direct_gap_eV": 2.57, "band_gap_with_spin_orbit_eV": 2.33, "least_direct_gap_with_spin_orbit_eV": 2.33}, "ground_state": {"method": "r²SCAN+rVV10", "program": "dft", "energy_above_hull_meV_per_atom": 0, "band_gap_eV": 2.19, "band_gap_with_spin_orbit_eV": 1.98, "magnetic_order": "none"}, "run_times": {"this_property": ["HSE06 single point with band energies (9 atoms, 3×3×3 k-mesh, bands at 3 k-points): 24 s on 16 vCPUs (Intel Xeon).", "HSE06 single point (9 atoms, 2×2×2 k-mesh): 6 s on 16 vCPUs (AMD EPYC).", "HSE06+SOC single point (9 atoms, 2×2×2 k-mesh): 14 s on 16 vCPUs (AMD EPYC).", "Together these used 12 vCPU-minutes."]}}